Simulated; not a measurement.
{"series": "The size of Rh on a site of Ge in crystals with a gap, at the charge 0", "what_changes": "the host", "about": "These values are gathered from the members' own records, and the series may have further members that aren't given here. A pair of members is compared in the methods that have both. The methods disagree on it if two put it in opposite orders, each by more than any stated margin, and it's otherwise too close to tell if one is within that margin. Signs are counted likewise. A percentage is null where the mean size is within the margin. Agreement between methods doesn't show that they're right.", "quantities": [{"quantity": "the relaxation volume, in Å³", "methods_and_checks": ["Plane-wave PAW DFT, from supercells' stresses, with each method on its own lattice. Against measurements, and as a share of their mean size, HSE06 missed the volumes of 12 dopants in Si, Ge, GaAs and diamond by 20% on average, the pressure shifts of 16 levels in Si, Ge, GaAs and InP by 19%, and the traceless dipoles of 6 defects in Si and diamond by 26%, with every clear sign right. Most of those levels' shifts are largely the band's own. No other host was checked, and so no oxide or nitride."], "members": [{"member": "germanium", "note": "This volume may depend on the supercell."}, {"member": "rutile GeO2", "HSE06": 3.1, "DD-r²SCAN": 3.4}]}]}